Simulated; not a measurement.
{"reaction": "Ta(CH3O)5 + HCOOH → Ta(CH3O)4(HCOO) + CH3OH", "what": "Protolysis in the gas: the HCOO of HCOOH takes the place of CH3O on Ta, and that leaves with its H.", "abbreviations": {"HCOO": "formate"}, "about": "One reaction of two uncharged molecules in the gas. The first is a precursor for atomic layer or chemical vapour deposition, a fragment of one or the product of its earlier exchanges, and the other a co-reactant, etchant, by-product or radical that it may meet. Such reactions run where doses overlap, and are only analogues of those on a surface. The reaction was listed by rule, so the same pair may react faster in another way, and its molecules may never have been made. Each is taken as a monomer, though some, such as BH3 and many of Al's, dimerise. Formulas show which atoms are joined, and no multiple bonds.", "method": {"program": "PySCF 2.15.1, in Gaussian basis sets with density fitting. Elements beyond Kr have scalar-relativistic core potentials, and lighter ones no relativity.", "search": "The learned potential OrbMol-v2 searched each molecule's shapes, conformers and spins. It sought the path from random guesses with the bonds half made, and by drawing the free molecules together, and followed each saddle down on both sides. Isomers of one complex are taken to interconvert freely.", "structures": "The lowest few forms of each molecule and the lowest path's saddles were relaxed in ωB97X-D3(BJ), in def2-TZVP with def2-SVP on C and H. So were that path's intermediates, and the reactants' complex and the deepest one where the potential binds them by over 34 kJ/mol, in one whole spin. That functional also gave the harmonic vibrations (by finite differences), the dipoles, the Mayer bond orders and the Hirshfeld charges, whose free atoms are spherical, spin-restricted Hartree–Fock ones.", "energies": "Single points on those structures in def2-TZVPD, with no counterpoise correction. ωB97M-V is the main method, and each molecule has the spin that is lowest in it. Open shells are unrestricted, and so is a singlet saddle, pair's complex or molecule with a partly filled d shell, where ωB97X-D3(BJ) finds that lower. Those states were tested for stability only in that functional, from which the others start. The d⁰ molecules of Cr, Ru and Os were tested too, unless a doubt says otherwise, but are taken as open shells only where all four functionals prefer that by 8 kJ/mol or more, since exact exchange favours it. Other singlet molecules are restricted and untested. r²SCAN has no exact exchange, and usually puts barriers too low. Spin–orbit coupling is left out, but for the levels of free O, OH and halogen atoms, which are from separate first-order PBE0 runs in our DFT code.", "thermal_terms": "Ideal gases at 1 bar, of rigid rotors with unscaled harmonic vibrations, each in one conformer. The entropy of modes under about 100 cm⁻¹ is damped by Grimme's formula. All the methods share these terms.", "rates": "Transition-state theory from the free reactants over each saddle, with Eckart's tunnelling. That is in series with their meeting, as hard spheres 5 Å across, and with the products' parting, by detailed balance with such a meeting (or for a single product, with its falling apart at kT/h). They're forward rates, in the limit of high pressure, with any complex in a steady state. An error of 10 kJ/mol changes one eightfold at 300 °C. The shared entropies' error can be tenfold too, and isn't in the spread."}, "known_errors": ["Against measurements on small molecules, ωB97M-V missed three of our five marks. Its reaction enthalpies are off by 7 kJ/mol on average (8%) in 27 cases with no transition metal, which passed, and by 20 (24%) in 14 with one, which missed. Its 16 rates of abstraction are off threefold on average, which passed. Its 12 other rates are off twentyfold, and their changes between like cases by 106%, which missed. The worst are its only two of transition metals: Ti(NMe2)4 with NH3 is ten million times too slow, for no known reason, and Fe(CO)4 with H2, which changes spin, 20,000 times too fast. Its 20 activation energies are off by 7 kJ/mol (42%), which missed. In that order CCSD(T), which lacks that Ti case, is off by 6%, 16%, elevenfold, eightfold and 21%. Four more cases have no calculated rate. Nearly all the rates are of silanes and germanes, and none is of Mo, W, Ru, Rh or Ir, nor of an exchange between centres, a silylation, an addition to an oxo or a transfer of O.", "In 47 random cases with a rate, most of them small, a separate search from other random starts gave one over ten times higher in 1 (2%), by 300,000 times, and over ten times lower in 2.", "DFT refines only the potential's lowest saddle for a stage, unless that fails. "], "molecules": {"Ta(CH3O)5": {"spin": "singlet", "reacting_bonds": ["Ta–O 1.92 Å, order 1.05"], "charges_e": ["Ta +0.87"], "dipole_D": 1.15, "symmetry_number": 1}, "HCOOH": {"spin": "singlet", "reacting_bonds": ["H–O 0.97 Å, order 0.95"], "dipole_D": 1.52, "symmetry_number": 1}, "Ta(CH3O)4(HCOO)": {"spin": "singlet", "reacting_bonds": ["Ta–O 2.25 Å, order 0.46; summed over that group's 2 donor atoms, 0.92"], "charges_e": ["Ta +0.83"], "dipole_D": 0.78, "symmetry_number": 2}, "CH3OH": {"spin": "singlet", "reacting_bonds": ["H–O 0.96 Å, order 0.98"], "dipole_D": 1.78, "symmetry_number": 1}}, "reaction_enthalpy_at_298_K_kJ_mol": {"ωB97M-V": -48.0, "PW6B95-D3(BJ)": -48.1, "PBE0-D3(BJ)": -43.1, "r²SCAN-D4": -49.2, "range": "6.1 kJ/mol, 13% of their mean size", "signs": "agree"}, "of_which_zero_point_kJ_mol": 0.5, "reaction_entropy_at_298_K_J_mol_K": -18.9, "ωB97M-V_reaction_free_energy_at_1_bar_kJ_mol": {"100 °C": -41.0, "200 °C": -39.3, "300 °C": -37.7, "400 °C": -36.1}, "paths": [{"whole_spin": "singlet", "tries": 88, "path": "The lowest found. A lower one may exist.", "stages": [{"no_barrier": "On the potential the free reactants can fall together into the products' complex with no barrier. ωB97X-D3(BJ) single points at 29 places on that approach, from +4 to -125 kJ/mol over those molecules in their lowest spins, show none over 4 kJ/mol, though one between two of them wouldn't show, and that functional and basis tend to bind more than ωB97M-V does."}], "lowest_complexes_found": [{"what": "the products' complex", "enthalpy_over_the_free_reactants_at_298_K_kJ_mol": {"ωB97M-V": -113.3, "PW6B95-D3(BJ)": -106.9, "PBE0-D3(BJ)": -109.7, "r²SCAN-D4": -117.3, "range": "10.4 kJ/mol, 9% of their mean size", "signs": "agree"}, "entropy_at_298_K_J_mol_K": -184.3, "parting": ["Ta–O 2.25 Å, order 0.40", "H–O 1.56 Å, order 0.21"], "forming": ["Ta–O 2.13 Å, order 0.56; summed over that group's 2 donor atoms, 0.59", "H–O 1.01 Å, order 0.80"], "charge_on_the_first_reactants_atoms_e": 0.15}, {"what": "the reactants' complex", "enthalpy_over_the_free_reactants_at_298_K_kJ_mol": {"ωB97M-V": -37.4, "PW6B95-D3(BJ)": -34.5, "PBE0-D3(BJ)": -38.2, "r²SCAN-D4": -38.7, "range": "4.2 kJ/mol, 11% of their mean size", "signs": "agree"}, "entropy_at_298_K_J_mol_K": -161.3, "parting": ["Ta–O 1.98 Å, order 0.85", "H–O 1.00 Å, order 0.87"], "forming": ["Ta–O 3.89 Å, order 0.00", "H–O 1.66 Å, order 0.10"], "charge_on_the_first_reactants_atoms_e": 0.1}]}], "rates": {"no_saddle": "The methods enter only by the reaction's free energy, so their agreement says nothing of the rate's error.", "°C": [100, 200, 300, 400], "log10_rate_constant_cm3_per_molecule_and_s": {"hard spheres": [-9.5, -9.4, -9.4, -9.3]}, "ωB97M-V_log10_chance_per_collision": [0.0, 0.0, 0.0, 0.0], "ωB97M-V_limited_at_300_°C_by": "the reactants' meeting, so this is only a ceiling, and the need to line up can make the real rate far lower"}, "run_times": ["search over shapes, conformers and spins, with the learned potential OrbMol-v2, 2 runs (25 to 26 atoms): 164 to 218 s each on 16 vCPUs (AMD EPYC).", "ωB97X-D3(BJ) relaxations and vibrations, and single points in four functionals, in PySCF, 2 runs (25 to 26 atoms): 2,160 to 2,719 s each on 16 vCPUs (AMD EPYC, Intel Xeon).", "search over shapes, conformers and spins, with the learned potential OrbMol-v2, 2 runs (5 to 6 atoms): 12 to 21 s each on 4 vCPUs (AMD EPYC).", "ωB97X-D3(BJ) relaxations and vibrations, and single points in four functionals, in PySCF, 2 runs (5 to 6 atoms): 31 to 63 s each on 4 vCPUs (AMD EPYC).", "search for a reaction's path, with the learned potential OrbMol-v2 (31 atoms): 1,027 s on 16 vCPUs (Intel Xeon).", "ωB97X-D3(BJ) single points along a path, in PySCF (31 atoms): 1,380 s on 32 vCPUs (AMD EPYC).", "ωB97X-D3(BJ) relaxation of a complex, its vibrations, and single points in four functionals, in PySCF, 2 runs (31 atoms): 4,420 to 6,232 s each on 32 vCPUs (AMD EPYC)."]}